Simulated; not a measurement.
{"series": "Adsorption of MgCp2 on Si(111)", "what_changes": "how the surface is ended", "about": "These values are gathered from the members' own records, and the series may have further members that aren't given here. A pair of members is compared in the methods that have both. The methods disagree on it if two put it in opposite orders, each by more than any stated margin, and it's otherwise too close to tell if one is within that margin. Signs are counted likewise. A percentage is null where the mean size is within the margin. Agreement between methods doesn't show that they're right.", "quantities": [{"quantity": "adsorption energy, in eV", "methods_and_checks": ["Plane-wave PAW DFT, with one adsorbate in a periodic slab's cell. A learned potential proposed the poses, r²SCAN+rVV10 relaxed the best, and the other functionals took its lowest structure, which they relaxed again on metals and left as it was elsewhere, so another form may be lower in them. Each value is for the lowest structure found in which the adsorbate stays whole, counted from the clean slab and the free adsorbate, and is negative for binding. A member that reacted in every start, or in effect in its lowest structure, is missing. Reactions weren't searched for and no barrier was calculated, so a member with no remark on a lower product may be only metastable too. Members can also differ in their cell, as each one's coverage shows, and unlike surfaces in their slab's thickness and in how fully they're ended."], "members": [{"member": "Si(111), with one CH₃ on each top Si atom", "note": "0.9 per nm²; no bond to the surface; its class is unchecked against measurements", "r²SCAN+rVV10": -0.37, "rev-vdW-DF2": -0.33, "RPBE-D3": -0.36, "HSE06-D3": -0.4, "ωB97M-V": -0.43}, {"member": "Si(111), with one Cl on each top Si atom", "note": "0.9 per nm²; no bond to the surface; its class is unchecked against measurements", "r²SCAN+rVV10": -0.41, "rev-vdW-DF2": -0.37, "RPBE-D3": -0.39, "HSE06-D3": -0.46, "ωB97M-V": -0.47}, {"member": "Si(111), with one H on each top Si atom", "note": "0.9 per nm²; no bond to the surface; its class is unchecked against measurements", "r²SCAN+rVV10": -0.35, "rev-vdW-DF2": -0.37, "RPBE-D3": -0.38, "HSE06-D3": -0.49, "ωB97M-V": -0.45}], "agreement": {"margin": 0.05, "all methods": {"on_each_member's_sign": {"agree": 3, "disagree": 0}, "on_each_pair's_order": {"agree": 0, "disagree": 0, "too_close_to_tell": 3}}, "rev-vdW-DF2 against r²SCAN+rVV10": {"on_each_member's_sign": {"agree": 3, "disagree": 0}, "on_each_pair's_order": {"agree": 0, "disagree": 0, "too_close_to_tell": 3}, "mean_difference": 0.02, "mean_absolute_difference_as_percent_of_the_mean_size": 8.8, "mean_absolute_difference_in_changes_between_members_as_percent_of_their_mean_size": null}, "RPBE-D3 against r²SCAN+rVV10": {"on_each_member's_sign": {"agree": 3, "disagree": 0}, "on_each_pair's_order": {"agree": 0, "disagree": 0, "too_close_to_tell": 3}, "mean_difference": 0.0, "mean_absolute_difference_as_percent_of_the_mean_size": 5.3, "mean_absolute_difference_in_changes_between_members_as_percent_of_their_mean_size": null}, "HSE06-D3 against r²SCAN+rVV10": {"on_each_member's_sign": {"agree": 3, "disagree": 0}, "on_each_pair's_order": {"agree": 0, "disagree": 0, "too_close_to_tell": 3}, "mean_difference": -0.0733, "mean_absolute_difference_as_percent_of_the_mean_size": 19.5, "mean_absolute_difference_in_changes_between_members_as_percent_of_their_mean_size": null}, "ωB97M-V against r²SCAN+rVV10": {"on_each_member's_sign": {"agree": 3, "disagree": 0}, "on_each_pair's_order": {"agree": 0, "disagree": 0, "too_close_to_tell": 3}, "mean_difference": -0.0733, "mean_absolute_difference_as_percent_of_the_mean_size": 19.5, "mean_absolute_difference_in_changes_between_members_as_percent_of_their_mean_size": null}}}]}